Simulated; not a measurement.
{"material": "Cmcm CaPtO₃(110) on P2/c ScNbO₄(110)", "family": "junctions of semiconductors and insulators", "design": {"substrate": "ScNbO4", "film": "CaPtO3", "fit": 1}, "method": "One abrupt interface between two stoichiometric slabs in vacuum, at 0 K, with the film strained to the substrate. Indices are on the axes of each space group's standard setting. Each crystal was relaxed beforehand in r²SCAN+rVV10 in VASP. The learned potential PET-MAD ranked its faces and endings, and with D3 chose the arrangement, and but for magnetic metals and some other magnets set the film's thinning and inner displacements and each slab's far face, which DFT holds as they are. r²SCAN+rVV10 in our DFT code (PAW, 480 eV, dipole correction) relaxed up to 6 Å on each side of the interface, and the same atoms of each slab alone, for up to three pairs of endings. The values are those of the pair with the highest work of separation less the cost of its two cuts, which is the potential's less what the bare slabs gain in DFT. That pair's bare film is then compared, by its shape, with a table, made once beforehand, of the substrates that this library's calculations relaxed for the same cut of its face. Here the most like of them lies clearly above the lowest in a cell that tiles this one, of those with no more paired anions. So the film is also started from that lowest slab, strained to fit, and relaxed and run in the same way as the search's. It ends 0.19 J/m² lower, so the work of separation, the film's bare levels and the dipole are that film's. The field that carries the film's band edges to the interface in the joined cell is still fitted with the search's own film. Band edges are those of the unstrained bulk crystals in HSE06, plus any spin–orbit shift, lined up by the atoms' potentials in each slab's middle, and followed to the interface along any field there. The spin–orbit shifts of ScNbO₄ and CaPtO₃ are from r²SCAN in VASP.", "check_against_measurements": {"summary": "The valence offsets were compared with published measurements on 103 pairs, whatever face was measured, and the conduction offsets on 40, many of them derived from measured gaps. They were 0.91 and 0.93 eV off (root mean square). Half of the valence offsets were within 0.38 eV, but 19 missed by over 1 eV, and the worst by 3.9 eV. Sorted afterwards, those with a face that is said to be made neutral by a partly filled plane, or with a warning of a field, did no better than predicting no change, and those with a gap of over 6 eV were about 1.2 eV off. The work and the dipole are unchecked. About a fifth of the library was added after this comparison: most of its magnets, ordered alloys and semimetals, every crystal of over 24 atoms, and those with Pr, Nd or a noble gas.", "properties": {"valence offset": {"bar": "missed, with a mean error in a change of 0.92 eV, against a bar of 0.35 and 1.76 for predicting no change", "least_change_taken_as_resolved": "0.95 eV"}, "conduction offset": {"bar": "missed, with a mean error in a change of 0.70 eV, against a bar of 0.35 and 1.42 for predicting no change", "least_change_taken_as_resolved": "0.95 eV"}}}, "known_limit": "Our DFT code often warns that a k-mesh, which is shifted off Γ, lacks the crystal's symmetry. For 107 bulk crystals with that warning, the HSE06 gaps were within 0.1 eV of VASP's. Its effect on the slabs is untested.", "warnings": ["Nothing tests how far the two crystals would react in time, or whether this interface could be grown. Other faces, endings or oxygen contents can give very different values."], "caution": "Some of these results are doubtful; see the notes after them.", "substrate": {"formula": "ScNbO4", "space_group": "P2/c", "lattice_lengths_A": [4.818, 5.673, 5.089], "face": "(110)", "cells_in_the_ending": 1, "outer_planes_before_relaxing": "ScNbO₂, O₂ at 0.8 Å, O₂ at 2.0 Å, ScNbO₂ at 2.7 Å", "on_the_relaxed_bare_face": "each element's outermost atom lies at a depth of 0.0 Å for O, 0.6 Å for Sc and 0.7 Å for Nb", "hse06_gap_eV": 5.13, "r2scan_rvv10_gap_without_spin_orbit_coupling_eV": 4.0, "spin_orbit_coupling_included": true, "bare_ionisation_energy_eV": 8.0, "bare_electron_affinity_eV": 2.86}, "film": {"formula": "CaPtO3", "space_group": "Cmcm", "lattice_lengths_A": [3.142, 9.849, 7.357], "face": "(110)", "cells_in_the_ending": 1, "outer_planes_before_relaxing": "O, O at 0.8 Å, Ca at 1.1 Å, Pt₂O at 1.8 Å (the cut goes through a plane of O₂, and leaves it partly filled, with O)", "on_the_relaxed_bare_face": "each element's outermost atom lies at a depth of 0.0 Å for O, 0.4 Å for Ca and 1.1 Å for Pt", "note": "The lattice lengths are the unstrained crystal's, and the bare levels the strained film's.", "hse06_gap_eV": 3.1, "r2scan_rvv10_gap_without_spin_orbit_coupling_eV": 1.64, "spin_orbit_coupling_included": true, "bare_ionisation_energy_eV": 6.34, "bare_electron_affinity_eV": 3.25}, "fit": "1 cell of CaPtO₃(110) on 1 of ScNbO₄(110), with [1-10] along [001], in 37.9 Å² and 140 atoms; the film is strained by +1.3% and −1.7% in the plane and +0.4% along its normal", "values": {"valence_offset_eV": 1.29, "conduction_offset_eV": -0.75, "work_of_separation_J_per_m2": 2.57, "shortest_distance_across_A": 1.97, "interface_dipole_eV": -0.37, "alignment": "straddling (type I), with the lower conduction edge in CaPtO₃ and the higher valence edge in CaPtO₃"}, "standard_errors": {}, "definitions": {"valence_offset_eV": "The film's valence edge less the substrate's.", "conduction_offset_eV": "The film's conduction edge less the substrate's.", "work_of_separation_J_per_m2": "The energy to part the interface into two relaxed slabs, with the film still strained.", "shortest_distance_across_A": "The shortest distance between an atom of the substrate and one of the film.", "interface_dipole_eV": "How far joining raises the film's levels against the substrate's, from where a common vacuum level puts them."}, "search": ["the learned potential PET-MAD, with D3's dispersion, relaxed 32 placings of 2 pairs of endings, and has a work of separation of 2.77 J/m² for this one, against its own bare slabs", "ScNbO₄ ends, before relaxing and in one cell of its face, in ScNbO₂, O₂ at 0.8 Å, O₂ at 2.0 Å, ScNbO₂ at 2.7 Å", "CaPtO₃ ends, before relaxing and in one cell of its face, in O, O at 0.8 Å, Ca at 1.1 Å, Pt₂O at 1.8 Å (the cut goes through a plane of O₂, and leaves it partly filled, with O)"], "other_endings": ["with CaPtO₃ ending in O₂, Ca at 0.4 Å, Pt₂O at 1.0 Å, O at 1.4 Å, the search's own cells rank 0.58 J/m² behind in the same DFT, and that pair was taken no further"], "bonding": "shortest distance across 1.97 Å (O–Nb, the film's atom first); contacts within 1.17 times their covalent radii and 0.7 Å of both atoms' shortest: O–Nb 2.6 per nm² at 1.97 Å, O–Sc 5.3 per nm² at 2.07–2.25 Å, Pt–O 5.3 per nm² at 2.09–2.11 Å, Ca–O 5.3 per nm² at 2.28–2.31 Å", "structure": {"cell_A": [[5.089, 0.0, 0.0], [-0.096, 7.442, 0.0], [0.0, 0.0, 56.0]], "symbols": "O O Sc Nb O O O O Nb Sc O O O O Sc Nb O O O O Nb Sc O O O O Sc Nb O O O O Nb Sc O O O O Sc Nb O O O O Nb Sc O O O O Sc Nb O O O O Nb Sc O O O O Ca O Pt Pt O Ca O O O O Ca O Pt Pt O Ca O O O O Ca O Pt Pt O Ca O O O O Ca O Pt Pt O Ca O O O O Ca O Pt Pt O Ca O O O O Ca O Pt Pt O Ca O O O O Ca O Pt Pt O Ca O O O O Ca O Pt Pt O Ca O O", "substrate_atoms": 60, "positions_from_the_learned_potential_A": [[4.31, 4.29, 6.62], [3.83, 0.84, 6.56], [4.08, 6.29, 7.2], [3.82, 2.58, 7.29], [2.1, 2.98, 7.69], [0.76, 6.88, 7.8], [4.71, 2.3, 8.94], [3.1, 5.98, 8.93], [1.43, 6.91, 9.51], [1.4, 3.16, 9.56], [2.26, 1.18, 9.76], [0.5, 4.99, 9.8], [4.89, 7.29, 10.59], [3.15, 3.67, 10.64], [3.98, 1.62, 10.85], [3.97, 5.34, 10.86], [2.36, 6.35, 11.37], [0.61, 2.64, 11.49], [4.73, 5.28, 12.58], [3.02, 1.58, 12.67], [1.42, 2.6, 13.18], [1.37, 6.32, 13.19], [2.19, 4.3, 13.41], [0.48, 0.67, 13.44], [4.9, 2.95, 14.28], [3.09, 6.76, 14.31], [3.91, 4.74, 14.53], [3.96, 1.01, 14.53], [2.36, 2.04, 15.05], [0.55, 5.78, 15.14], [4.73, 0.96, 16.25], [2.93, 4.7, 16.34], [1.32, 5.72, 16.86], [1.37, 2.0, 16.86], [2.09, 7.42, 17.08], [0.38, 3.79, 17.11], [4.8, 6.06, 17.95], [3.09, 2.43, 17.98], [3.91, 0.42, 18.2], [3.86, 4.13, 18.21], [2.26, 5.16, 18.72], [0.55, 1.45, 18.82], [4.63, 4.09, 19.91], [2.92, 0.38, 20.0], [1.31, 1.35, 20.53], [1.29, 5.12, 20.52], [2.07, 3.07, 20.75], [0.3, 6.89, 20.76], [4.78, 1.74, 21.6], [2.98, 5.54, 21.68], [3.77, 3.53, 21.82], [3.8, 7.26, 21.93], [2.25, 0.74, 22.47], [0.47, 4.49, 22.47], [4.65, 7.2, 23.51], [2.95, 3.52, 23.7], [1.25, 4.25, 24.1], [1.43, 0.4, 24.33], [2.07, 5.87, 24.97], [0.62, 2.42, 24.78], [0.3, 6.61, 49.44], [3.07, 2.61, 48.86], [1.94, 0.67, 48.73], [0.22, 4.05, 48.15], [4.57, 2.26, 47.72], [4.74, 5.97, 47.8], [3.89, 0.3, 47.62], [2.24, 3.93, 47.15], [1.23, 6.06, 46.6], [1.28, 1.74, 46.66], [3.92, 5.4, 45.89], [4.01, 2.3, 45.82], [2.89, 0.13, 45.55], [1.27, 3.87, 45.03], [0.59, 2.0, 44.75], [0.5, 5.71, 44.74], [4.94, 0.13, 44.51], [3.32, 3.89, 44.04], [2.21, 6.04, 43.64], [2.26, 1.68, 43.64], [4.88, 5.4, 42.87], [4.93, 2.31, 42.87], [3.84, 0.14, 42.51], [2.24, 3.87, 42.0], [1.52, 2.0, 41.75], [1.47, 5.72, 41.75], [0.8, 0.13, 41.5], [4.29, 3.86, 41.0], [3.15, 6.04, 40.64], [3.2, 1.68, 40.63], [0.73, 5.4, 39.87], [0.78, 2.31, 39.87], [4.78, 0.14, 39.5], [3.18, 3.87, 39.0], [2.46, 2.0, 38.75], [2.41, 5.72, 38.75], [1.74, 0.13, 38.5], [0.14, 3.86, 38.0], [4.09, 6.04, 37.63], [4.14, 1.68, 37.63], [1.67, 5.4, 36.86], [1.72, 2.31, 36.86], [0.63, 0.14, 36.49], [4.12, 3.87, 35.99], [3.4, 2.0, 35.74], [3.35, 5.72, 35.74], [2.68, 0.13, 35.49], [1.08, 3.86, 34.99], [-0.06, 6.04, 34.62], [-0.01, 1.68, 34.62], [2.61, 5.4, 33.86], [2.66, 2.31, 33.85], [1.57, 0.14, 33.49], [-0.03, 3.87, 32.99], [4.34, 2.0, 32.73], [4.29, 5.72, 32.74], [3.62, 0.13, 32.49], [2.02, 3.86, 31.98], [0.88, 6.04, 31.62], [0.93, 1.68, 31.62], [3.57, 5.37, 30.85], [3.6, 2.32, 30.85], [2.53, 0.12, 30.46], [0.93, 3.85, 29.97], [0.18, 1.98, 29.74], [0.16, 5.7, 29.75], [4.57, 0.11, 29.46], [2.94, 3.84, 28.91], [1.81, 6.04, 28.56], [1.83, 1.6, 28.61], [4.49, 5.32, 27.94], [4.52, 2.3, 27.87], [3.42, 7.4, 27.4], [1.84, 3.79, 26.82], [1.12, 1.91, 26.76], [0.93, 5.62, 26.71], [0.4, 0.06, 26.29], [3.78, 3.17, 25.8], [2.7, 1.22, 25.72], [4.91, 4.99, 25.22]], "relaxed_positions_A": [[4.31, 4.29, 6.62], [3.83, 0.84, 6.56], [4.08, 6.29, 7.2], [3.82, 2.58, 7.29], [2.1, 2.98, 7.69], [0.76, 6.88, 7.8], [4.71, 2.3, 8.94], [3.1, 5.98, 8.93], [1.43, 6.91, 9.51], [1.4, 3.16, 9.56], [2.26, 1.18, 9.76], [0.5, 4.99, 9.8], [4.89, 7.29, 10.59], [3.15, 3.67, 10.64], [3.98, 1.62, 10.85], [3.97, 5.34, 10.86], [2.36, 6.35, 11.37], [0.61, 2.64, 11.49], [4.73, 5.28, 12.58], [3.02, 1.58, 12.67], [1.42, 2.6, 13.18], [1.37, 6.32, 13.19], [2.19, 4.3, 13.41], [0.48, 0.67, 13.44], [4.9, 2.95, 14.28], [3.09, 6.76, 14.31], [3.91, 4.74, 14.53], [3.96, 1.01, 14.53], [2.36, 2.04, 15.05], [0.55, 5.78, 15.14], [4.73, 0.96, 16.25], [2.93, 4.7, 16.34], [1.32, 5.72, 16.86], [1.37, 2.0, 16.86], [2.09, 7.42, 17.08], [0.38, 3.79, 17.11], [4.8, 6.06, 17.95], [3.09, 2.43, 17.98], [3.91, 0.42, 18.2], [3.86, 4.13, 18.21], [2.26, 5.16, 18.72], [0.55, 1.45, 18.82], [4.64, 4.09, 19.92], [2.92, 0.37, 20.01], [1.31, 1.34, 20.53], [1.29, 5.12, 20.51], [2.07, 3.06, 20.76], [0.3, 6.88, 20.76], [4.78, 1.74, 21.61], [2.97, 5.53, 21.69], [3.77, 3.52, 21.82], [3.79, 7.25, 21.93], [2.24, 0.74, 22.48], [0.46, 4.48, 22.47], [4.64, 7.19, 23.52], [2.95, 3.52, 23.7], [1.25, 4.24, 24.1], [1.42, 0.38, 24.33], [2.07, 5.87, 24.96], [0.62, 2.42, 24.79], [0.32, 6.64, 49.43], [3.09, 2.63, 48.86], [1.96, 0.7, 48.73], [0.24, 4.08, 48.15], [4.59, 2.29, 47.72], [4.75, 6.0, 47.79], [3.91, 0.32, 47.61], [2.25, 3.96, 47.14], [1.24, 6.09, 46.59], [1.3, 1.77, 46.66], [3.93, 5.43, 45.88], [4.02, 2.33, 45.81], [2.91, 0.15, 45.55], [1.29, 3.89, 45.02], [0.61, 2.02, 44.74], [0.52, 5.74, 44.74], [4.96, 0.16, 44.51], [3.33, 3.92, 44.03], [2.23, 6.07, 43.64], [2.28, 1.71, 43.64], [4.9, 5.42, 42.87], [4.94, 2.34, 42.87], [3.86, 0.17, 42.5], [2.26, 3.89, 42.0], [1.54, 2.03, 41.75], [1.49, 5.75, 41.75], [0.82, 0.16, 41.5], [4.31, 3.88, 41.0], [3.17, 6.07, 40.63], [3.22, 1.71, 40.63], [0.75, 5.42, 39.86], [0.79, 2.34, 39.86], [4.8, 0.17, 39.49], [3.2, 3.89, 38.99], [2.48, 2.03, 38.74], [2.43, 5.75, 38.74], [1.76, 0.16, 38.49], [0.16, 3.88, 37.99], [4.11, 6.07, 37.63], [4.16, 1.71, 37.62], [1.69, 5.42, 36.86], [1.73, 2.34, 36.86], [0.65, 0.17, 36.49], [4.14, 3.89, 35.99], [3.42, 2.03, 35.74], [3.37, 5.75, 35.74], [2.7, 0.16, 35.49], [1.1, 3.88, 34.99], [-0.04, 6.07, 34.62], [0.01, 1.71, 34.62], [2.63, 5.42, 33.85], [2.67, 2.34, 33.85], [1.59, 0.17, 33.48], [-0.01, 3.89, 32.98], [4.36, 2.03, 32.73], [4.31, 5.75, 32.73], [3.64, 0.16, 32.48], [2.04, 3.88, 31.98], [0.9, 6.07, 31.61], [0.95, 1.71, 31.61], [3.59, 5.39, 30.85], [3.61, 2.36, 30.85], [2.54, 0.15, 30.47], [0.94, 3.88, 29.96], [0.19, 2.01, 29.74], [0.17, 5.73, 29.75], [4.58, 0.14, 29.47], [2.95, 3.87, 28.91], [1.82, 6.08, 28.57], [1.84, 1.62, 28.62], [4.5, 5.35, 27.96], [4.52, 2.34, 27.87], [3.41, 7.42, 27.43], [1.84, 3.81, 26.84], [1.12, 1.92, 26.76], [0.93, 5.63, 26.72], [0.38, 0.07, 26.3], [3.77, 3.16, 25.79], [2.69, 1.21, 25.74], [4.92, 4.97, 25.25]], "largest_force_eV_per_A": 0.021}, "notes_on_the_results": {"warnings": ["Alone, the slab of CaPtO₃ has states deep in its gap, as a face that isn't fully reconstructed does. Its bare levels, the dipole and the work may therefore be far from a real surface's, and so may the line-up where the crystals hardly bond.", "Alone, the slab of CaPtO₃ has rearranged, moving an atom of O by 2.7 Å. Its bare levels are that slab's, and the work is measured against it.", "The joined cell is the search's own, and wasn't started again from the lower bare film, so it may not be the lowest. A lower one would have a higher work, and could have another line-up and dipole.", "The comparison with measurements had each search's own bare slabs and joined cell, so it doesn't test a work that is found this way."]}, "run_times": ["structure search with the learned potential PET-MAD and D3 (140 atoms): 389 s on 16 vCPUs (AMD EPYC).", "r²SCAN+rVV10 potentials and edges of a bulk crystal in our DFT code, 2 runs (10 to 12 atoms): 5 s each on 16 vCPUs (AMD EPYC).", "HSE06 band edges of a bulk crystal in our DFT code, 2 runs (10 to 12 atoms): 6 to 7 s each on 16 vCPUs (AMD EPYC).", "r²SCAN+rVV10 relaxation of a slab in our DFT code, 5 runs (60 to 140 atoms): 37 to 602 s each on 16 vCPUs (AMD EPYC, Intel Xeon).", "r²SCAN+rVV10 single point of a slab in our DFT code, 5 runs (60 to 140 atoms): 37 to 220 s each on 16 vCPUs (Intel Xeon).", "r²SCAN+rVV10 relaxation of the film that starts from the table's slab in our DFT code (80 atoms): 161 s on 16 vCPUs (Intel Xeon).", "r²SCAN+rVV10 single point of the film that starts from the table's slab in our DFT code (80 atoms): 137 s on 16 vCPUs (Intel Xeon).", "HSE06 band edges of ScNbO₄, at listed points and over the zone, in our DFT code (12 atoms): 12 s on 16 vCPUs (AMD EPYC).", "HSE06 band edges of CaPtO₃, at listed points and over the zone, in our DFT code (10 atoms): 29 s on 16 vCPUs (Intel Xeon)."]}